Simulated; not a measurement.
{"series": "Paramagnetic pairs with a vacancy of Ge in SiGe, ordered as zinc blende (the real alloy is random), at the charge -1", "what_changes": "its partner (a small v is a vacancy)", "about": "These values are gathered from the members' own records, and the series may have further members that aren't given here. A pair of members is compared in the methods that have both. The methods disagree on it if two put it in opposite orders, each by more than any stated margin, and it's otherwise too close to tell if one is within that margin. Signs are counted likewise. A percentage is null where the mean size is within the margin. Agreement between methods doesn't show that they're right.", "quantities": [{"quantity": "the principal hyperfine coupling of ⁷³Ge, for the shell and along the axis where it's largest in HSE06, in MHz", "methods_and_checks": ["These are calculated by DFT in VASP, in HSE06, a dielectric-dependent PBE0, r²SCAN and PBEsol, all at HSE06's static structure, with no spin–orbit coupling. Even in the hybrids, a small isotropic part can be off by tens of per cent or more for that reason, as each record's tests on radicals show. Each cell has one k-point. For the same spin density a coupling goes as 1/S. Against measured couplings, HSE06's median error in size was 7% for nuclei other than transition-metal guests' own, which passed our check, and 39% for those, which missed it: d³ and d⁵ ions were too small, and the d⁷ and d⁸ ions of Co, Ni and Cu too large."], "members": [{"member": "F_i, S = 1", "HSE06": -132.0, "DD-PBE0": -116.0, "r²SCAN": -123.0, "PBEsol": -98.0}, {"member": "v_Si, S = 1/2", "note": "another state is close; its one k-point may be rough. In PBEsol this coupling differs between the one k-point and a mesh by 45% of the larger.", "HSE06": -171.0, "DD-PBE0": -101.0, "r²SCAN": -123.0, "PBEsol": -48.4}], "agreement": {"margin": 1.0, "all methods": {"on_each_member's_sign": {"agree": 2, "disagree": 0}, "on_each_pair's_order": {"agree": 0, "disagree": 1}}, "DD-PBE0 against HSE06": {"on_each_member's_sign": {"agree": 2, "disagree": 0}, "on_each_pair's_order": {"agree": 0, "disagree": 1}, "mean_difference": 43.0, "mean_absolute_difference_as_percent_of_the_mean_size": 28.4, "mean_absolute_difference_in_changes_between_members_as_percent_of_their_mean_size": 138.5}, "r²SCAN against HSE06": {"on_each_member's_sign": {"agree": 2, "disagree": 0}, "on_each_pair's_order": {"agree": 0, "disagree": 0, "too_close_to_tell": 1}, "mean_difference": 28.5, "mean_absolute_difference_as_percent_of_the_mean_size": 18.8, "mean_absolute_difference_in_changes_between_members_as_percent_of_their_mean_size": 100.0}, "PBEsol against HSE06": {"on_each_member's_sign": {"agree": 2, "disagree": 0}, "on_each_pair's_order": {"agree": 0, "disagree": 1}, "mean_difference": 78.3, "mean_absolute_difference_as_percent_of_the_mean_size": 51.7, "mean_absolute_difference_in_changes_between_members_as_percent_of_their_mean_size": 227.2}}}, {"quantity": "the principal hyperfine coupling of ²⁹Si, for the shell and along the axis where it's largest in HSE06, in MHz", "methods_and_checks": ["These are calculated by DFT in VASP, in HSE06, a dielectric-dependent PBE0, r²SCAN and PBEsol, all at HSE06's static structure, with no spin–orbit coupling. Even in the hybrids, a small isotropic part can be off by tens of per cent or more for that reason, as each record's tests on radicals show. Each cell has one k-point. For the same spin density a coupling goes as 1/S. Against measured couplings, HSE06's median error in size was 7% for nuclei other than transition-metal guests' own, which passed our check, and 39% for those, which missed it: d³ and d⁵ ions were too small, and the d⁷ and d⁸ ions of Co, Ni and Cu too large."], "members": [{"member": "F_i, S = 1", "note": "In PBEsol this coupling differs between the one k-point and a mesh by 31% of the larger.", "HSE06": -18.2, "DD-PBE0": -16.8, "r²SCAN": -19.7, "PBEsol": -14.8}, {"member": "v_Si, S = 1/2", "note": "another state is close; its one k-point may be rough. In PBEsol this coupling differs between the one k-point and a mesh by 46% of the larger.", "HSE06": -99.3, "DD-PBE0": -96.3, "r²SCAN": -103.0, "PBEsol": -94.6}], "agreement": {"margin": 1.0, "all methods": {"on_each_member's_sign": {"agree": 2, "disagree": 0}, "on_each_pair's_order": {"agree": 1, "disagree": 0}}, "DD-PBE0 against HSE06": {"on_each_member's_sign": {"agree": 2, "disagree": 0}, "on_each_pair's_order": {"agree": 1, "disagree": 0}, "mean_difference": 2.2, "mean_absolute_difference_as_percent_of_the_mean_size": 3.7, "mean_absolute_difference_in_changes_between_members_as_percent_of_their_mean_size": 2.0}, "r²SCAN against HSE06": {"on_each_member's_sign": {"agree": 2, "disagree": 0}, "on_each_pair's_order": {"agree": 1, "disagree": 0}, "mean_difference": -2.6, "mean_absolute_difference_as_percent_of_the_mean_size": 4.4, "mean_absolute_difference_in_changes_between_members_as_percent_of_their_mean_size": 2.7}, "PBEsol against HSE06": {"on_each_member's_sign": {"agree": 2, "disagree": 0}, "on_each_pair's_order": {"agree": 1, "disagree": 0}, "mean_difference": 4.05, "mean_absolute_difference_as_percent_of_the_mean_size": 6.9, "mean_absolute_difference_in_changes_between_members_as_percent_of_their_mean_size": 1.6}}}]}